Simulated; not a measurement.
{"property": "segregation of a dopant, solute or vacancy to a planar fault", "host": "Mo", "host_structure": "bcc", "fault": "top of the slip by 1/2[1 1 -1] on (1 1 2)", "guest": "Si on a site of Mo", "series": ["Guests on sites of Mo at the top of the slip by 1/2[1 1 -1] on (1 1 2) in bcc Mo"], "definition": "A segregation energy is that of the cell with the guest at a site, less that with it at the reference, 11.0 Å from the fault's middle. A negative one means that the fault binds the guest. The crystal has slipped by 0.43 of the vector, where its energy is highest, so a negative one lowers the barrier to slip.", "method": "r²SCAN, with plane waves and PAW, in a fixed periodic cell of 102 sites, in which the faults lie 22 Å apart and the guest 8.9 Å from its images. The learned potential PET-MAD, which knows no charge, relaxed 15 starts, with the guest or its neighbours pushed off each site. r²SCAN relaxed every atom, from each ideal site, keeping each start's symmetry, with each atomic plane's centre held sideways. The plane waves faded out smoothly about a cutoff of 450 eV, with Gaussian smearing of 0.2 eV, and energies are taken to zero width. It was relaxed on 4×4×1 k-points, and its energy is on 7×7×2. The DFT code's search for lower electronic states ran on each final structure, on the coarser mesh, and included magnetic ones. PBEsol and RPBE repeated the main sites as single points on r²SCAN's structures, at 300 and 300 eV. The structures were scaled by 0.993 for PBEsol and 1.008 for RPBE, which brings the pure host to that functional's own volume. There is no spin–orbit coupling, and no vibration or temperature. Neighbours are listed out to 3.33 Å, or to 1.22 times the nearest one's distance if that is more.", "known_errors": "These segregation energies haven't been checked against measurements. Wider or longer cells, or denser k-meshes, moved the energies of ten substitutional solutes in nonmagnetic elemental metals by 0.005 eV (5%) on average, and at most by 0.02. Larger cells weren't tried in compounds. A search with three times the starts and no symmetry changed one of 13 cases drawn at random, none of them an interstitial, by over 0.01 eV. That was Ni in TiN, by 0.06, which can leave its site in several directions. A metal's expansion is an estimate, corrected by the finer mesh's stress and a guessed stiffness, and can differ by 0.05 Å from its relaxed structure's.", "segregation_energy_on_the_site_nearest_the_fault's_middle_eV": {"r2SCAN": -0.775, "PBEsol": -0.725, "RPBE": -0.733}, "agreement": "The methods agree on the sign. They span 0.05, or 7% of their mean size.", "sites": [{"height_ang": -0.75, "segregation_energy_eV": {"r2SCAN": -0.775, "PBEsol": -0.725, "RPBE": -0.733}, "r2SCAN": {"without_the_guest": {"neighbours_ang": "2 Mo at 2.701, 3 Mo at 2.724, 2 Mo at 2.729, 1 Mo at 2.857, 3 Mo at 3.147", "bader_charge_e": -0.03}, "neighbours_ang": "1 Mo at 2.599, 2 Mo at 2.633, 2 Mo at 2.656, 1 Mo at 2.666, 1 Mo at 2.751, 1 Mo at 2.883, 1 Mo at 2.994, 2 Mo at 3.062", "move_off_the_site_ang": 0.15, "bader_charge_e": -0.6, "segregation_on_the_coarser_mesh_eV": -0.788}}, {"height_ang": -2.03, "segregation_energy_eV": {"r2SCAN": -0.216, "PBEsol": -0.182, "RPBE": -0.191}, "r2SCAN": {"without_the_guest": {"neighbours_ang": "1 Mo at 2.715, 4 Mo at 2.727, 2 Mo at 2.730, 1 Mo at 2.857, 1 Mo at 3.139, 4 Mo at 3.150", "bader_charge_e": 0.02}, "neighbours_ang": "1 Mo at 2.696, 1 Mo at 2.706, 3 Mo at 2.726, 1 Mo at 2.731, 1 Mo at 2.771, 1 Mo at 2.794, 1 Mo at 3.095, 2 Mo at 3.102, 2 Mo at 3.117", "move_off_the_site_ang": 0.03, "bader_charge_e": -0.57, "segregation_on_the_coarser_mesh_eV": -0.244}}, {"height_ang": -3.32, "segregation_energy_eV": {"r2SCAN": 0.051}, "r2SCAN": {"without_the_guest": {"neighbours_ang": "1 Mo at 2.715, 3 Mo at 2.722, 4 Mo at 2.730, 1 Mo at 3.139, 3 Mo at 3.145, 2 Mo at 3.152", "bader_charge_e": 0.01}, "neighbours_ang": "1 Mo at 2.713, 2 Mo at 2.725, 1 Mo at 2.733, 2 Mo at 2.740, 1 Mo at 2.743, 1 Mo at 2.750, 1 Mo at 3.056, 1 Mo at 3.087, 2 Mo at 3.108, 2 Mo at 3.125", "move_off_the_site_ang": 0.02, "bader_charge_e": -0.56, "segregation_on_the_coarser_mesh_eV": 0.022}}, {"height_ang": -9.74, "segregation_energy_eV": {"r2SCAN": -0.017}, "r2SCAN": {"without_the_guest": {"neighbours_ang": "7 Mo at 2.728, 1 Mo at 2.732, 5 Mo at 3.150, 1 Mo at 3.154", "bader_charge_e": 0.0}, "neighbours_ang": "1 Mo at 2.728, 4 Mo at 2.736, 3 Mo at 2.740, 1 Mo at 3.107, 3 Mo at 3.115, 2 Mo at 3.121", "move_off_the_site_ang": 0.0, "bader_charge_e": -0.56, "segregation_on_the_coarser_mesh_eV": -0.07}}, {"height_ang": -11.03, "role": "the reference", "stands_at_eV": 0.0, "r2SCAN": {"without_the_guest": {"neighbours_ang": "8 Mo at 2.729, 6 Mo at 3.150", "bader_charge_e": 0.0}, "neighbours_ang": "2 Mo at 2.729, 4 Mo at 2.737, 2 Mo at 2.741, 2 Mo at 3.109, 4 Mo at 3.118", "move_off_the_site_ang": 0.0, "bader_charge_e": -0.57}}], "relaxation_volume_at_the_reference_from_the_cell's_pressure_r2SCAN_ang3": -3.4, "clean_fault_r2SCAN": {"energy_mJ_per_m2": 1591, "expansion_along_the_normal_ang": 0.18, "volume_for_each_site_ang3": 15.77}, "perfect_crystal_r2SCAN": {"space_group": "Im-3m (229)", "unstrained_cell_to_which_the_indices_refer": {"a_ang": 3.151, "b_ang": 3.151, "c_ang": 3.151, "alpha": 90.0, "beta": 90.0, "gamma": 90.0}, "bulk_modulus_at_fixed_shape_and_sites_GPa": 272}, "structures_r2SCAN": {"about": "The atoms are those nearest the guest, in Å from it, with z along the fault's normal.", "cell_ang": [[0.0, -8.912, 0.0], [8.186, 4.456, 0.0], [0.646, -2.228, 22.051]], "at_a_height_of_-0.75_ang": ["Si 0.000 0.000 0.000", "Mo 0.940 0.001 -2.423", "Mo -0.870 -2.219 -1.116", "Mo -0.870 2.222 -1.117", "Mo -0.256 2.127 1.569", "Mo -0.266 -2.129 1.567", "Mo -2.661 -0.001 0.153", "Mo 2.747 0.006 0.145", "Mo 0.664 0.000 2.805", "Mo -1.789 0.002 -2.401", "Mo 1.821 -2.207 -1.091", "Mo 1.820 2.209 -1.089", "Mo -2.097 0.001 2.971", "Mo 2.518 -2.269 1.667", "Mo 2.519 2.279 1.667", "Mo -2.981 2.220 1.648", "Mo -2.984 -2.218 1.650", "Mo 0.020 2.239 -3.681", "Mo 0.020 -2.236 -3.682", "Mo 3.659 0.001 -2.407", "Mo -3.612 -2.224 -1.118", "Mo -3.614 2.227 -1.117", "Mo 0.040 4.455 0.185", "Mo 3.389 0.002 2.905", "Mo -1.145 2.225 4.188", "Mo -1.145 -2.222 4.189", "Mo 1.569 -2.222 4.200", "Mo 1.571 2.225 4.200"], "at_the_reference": ["Si 0.000 0.000 0.000", "Mo 0.908 0.001 -2.573", "Mo -0.908 -0.001 2.573", "Mo 0.908 2.239 1.284", "Mo -0.908 -2.239 -1.284", "Mo 0.907 -2.242 1.286", "Mo -0.907 2.242 -1.286", "Mo 2.741 0.000 0.001", "Mo -2.741 0.000 -0.001", "Mo 1.800 0.000 2.535", "Mo -1.800 0.000 -2.535", "Mo 1.810 -2.200 -1.267", "Mo -1.810 2.200 1.267", "Mo 1.811 2.199 -1.267", "Mo -1.811 -2.199 1.267", "Mo 3.631 -2.230 1.284", "Mo -3.631 2.230 -1.284", "Mo 3.632 2.231 1.286", "Mo -3.632 -2.231 -1.286", "Mo 0.000 -2.234 -3.854", "Mo 0.000 2.234 3.854", "Mo 0.001 2.233 -3.855", "Mo -0.001 -2.233 3.855", "Mo 0.000 -4.456 0.000", "Mo -3.646 0.001 2.569", "Mo 3.646 -0.001 -2.569"]}, "run_times": ["r²SCAN relaxation of the perfect crystal, in the DFT code (1 atoms): 13 s on 8 vCPUs (AMD EPYC).", "r²SCAN single points of the perfect crystal, in the DFT code, in which at least one calculation stopped for want of memory (17 atoms): 650 s on 8 vCPUs (AMD EPYC).", "r²SCAN relaxations and single points along a slip, in the DFT code, 2 runs (17 atoms): 301 to 2,166 s each on 16 vCPUs (AMD EPYC).", "a search of a guest's sites and forms on the learned potential PET-MAD (102 atoms): 40 s on 16 vCPUs (AMD EPYC).", "r²SCAN runs of the wide cell without a guest, in the DFT code, 2 runs (102 atoms): 175 to 820 s each on 16 vCPUs (AMD EPYC, Intel Xeon).", "r²SCAN relaxation and single point of a guest at one site, in the DFT code, 5 runs (102 atoms): 1,502 to 3,212 s each on 16 vCPUs (AMD EPYC, Intel Xeon).", "PBEsol search for the perfect crystal's volume, in the DFT code (1 atoms): 5 s on 8 vCPUs (AMD EPYC).", "PBEsol single points on r²SCAN's structures, in the DFT code, 3 runs (102 atoms): 405 to 821 s each on 16 vCPUs (AMD EPYC, AMD EPYC 9755).", "RPBE search for the perfect crystal's volume, in the DFT code (1 atoms): 6 s on 8 vCPUs (AMD EPYC).", "RPBE single points on r²SCAN's structures, in the DFT code, 3 runs (102 atoms): 436 to 772 s each on 16 vCPUs (AMD EPYC, AMD EPYC 9755, Intel Xeon 6975P-C)."]}